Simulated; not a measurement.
{"material": "amorphous As₄₀Te₄₈.₆S₁₁.₄", "family": "chalcogenide glasses", "design": {"Ge": 0, "As": 40, "Sb": 0, "Si": 0, "Ga": 0, "chalcogens": {"Te": 81, "S": 19}}, "nominal_atomic_percent": {"As": 40, "Te": 48.6, "S": 11.4}, "method": "One small cell of this glass, which a learned potential quenched from the melt. r²SCAN-D3 in the DFT code relaxed the atoms without spin, in a cell whose volume the potential had set, and HSE06 was run on the result. A gap lies between a cell's highest filled and lowest empty levels at Γ. The gap without tail states leaves about four orbitals per hundred atoms out of each band. The formation energy is from the elements' crystals, with no correction. The quench is many orders of magnitude faster than any real melt's, and the glass has no hydrogen or pores, so a deposited film may be denser or lighter. This composition may crystallise or unmix when it is really melted. In tests r²SCAN-D3 lowered the potential's resting cells by 20 to 75 meV/atom, so the potential's structures are approximate.", "check_against_measurements": "None of these values has been checked against measurements.", "atoms_in_the_cell": {"As": 32, "S": 9, "Te": 39}, "shows_crystalline_order": false, "formation_energy_ev_per_atom": 0.075, "r2scan_gap_ev": 0.696, "r2scan_gap_without_tail_states_ev": 1.1, "hse06_gap_ev": 0.986, "hse06_gap_without_tail_states_ev": 1.45, "relaxation": {"converged": true, "steps": 43, "energy_change_ev": -3.307, "largest_force_left_ev_per_angstrom": 0.043}, "structure_from_the_learned_potential": {"cubic_cell_side_angstrom": 13.597, "positions_angstrom": {"As": [[11.882, 0.502, 11.614], [4.426, 3.2, 9.246], [3.27, 9.655, 8.276], [0.987, 11.98, 8.979], [5.405, 6.314, 3.934], [10.691, 1.372, 6.178], [3.524, 7.92, 0.497], [7.582, 0.259, 1.577], [9.736, 1.493, 1.084], [9.8, 3.848, 8.787], [1.401, 1.337, 10.4], [7.241, 4.137, 2.001], [12.169, 5.071, 0.925], [13.533, 2.486, 8.662], [9.671, 9.921, 11.811], [0.376, 6.122, 13.158], [5.549, 11.157, 6.342], [9.156, 11.417, 5.65], [6.796, 2.413, 9.675], [7.506, 4.159, 5.744], [1.56, 9.2, 11.175], [9.907, 13.448, 4.387], [7.691, 0.899, 3.996], [11.883, 5.212, 6.359], [1.733, 3.377, 11.803], [13.157, 10.371, 10.219], [13.093, 5.246, 3.23], [1.059, 1.601, 6.599], [7.317, 10.508, 12.5], [8.719, 3.166, 3.767], [4.201, 3.684, 11.677], [0.757, 7.406, 3.056]], "S": [[4.08, 5.872, 11.345], [5.455, 4.171, 4.755], [1.474, 10.608, 7.223], [3.39, 1.181, 9.277], [9.957, 0.201, 12.824], [2.196, 7.982, 9.368], [11.192, 5.952, 4.307], [10.179, 5.825, 7.746], [7.8, 4.451, 9.682]], "Te": [[8.94, 8.984, 9.434], [6.396, 7.612, 7.251], [11.907, 13.027, 7.553], [5.681, 6.722, 13.159], [4.54, 13.426, 12.758], [8.877, 3.753, 13.578], [1.352, 4.72, 8.687], [2.031, 12.788, 2.709], [2.669, 10.303, 3.865], [13.493, 7.271, 6.788], [6.99, 11.043, 4.152], [5.78, 2.071, 0.963], [6.324, 9.21, 10.405], [9.683, 7.466, 12.841], [3.179, 11.262, 10.533], [13.182, 11.901, 12.387], [12.646, 12.028, 2.026], [12.816, 1.998, 4.758], [4.739, 9.585, 2.161], [2.761, 5.939, 2.09], [7.665, 12.127, 7.716], [9.932, 11.261, 1.446], [11.384, 3.976, 10.982], [13.48, 8.412, 0.779], [10.282, 9.034, 3.04], [11.499, 9.155, 7.021], [6.858, 12.885, 11.383], [4.286, 0.619, 3.707], [10.216, 13.109, 9.723], [2.322, 3.879, 6.202], [7.838, 7.099, 4.917], [12.784, 2.478, 0.894], [1.908, 2.083, 0.517], [7.886, 7.882, 1.311], [12.415, 10.321, 4.511], [3.959, 7.397, 5.916], [4.132, 13.386, 6.317], [7.253, 1.772, 7.116], [12.532, 6.512, 10.928]]}}, "structure_relaxed_by_dft": {"cubic_cell_side_angstrom": 13.597, "positions_angstrom": {"As": [[11.71, 0.88, 11.219], [4.768, 3.362, 8.907], [2.785, 8.829, 8.712], [1.147, 11.91, 9.118], [5.365, 6.368, 3.966], [10.709, 1.106, 6.027], [3.084, 7.388, 0.471], [7.531, 0.324, 1.407], [9.558, 1.655, 0.66], [9.996, 3.708, 8.761], [1.898, 1.418, 10.026], [7.071, 4.103, 2.058], [11.909, 5.127, 1.102], [0.273, 2.472, 8.444], [9.604, 10.207, 12.648], [13.533, 6.28, 13.235], [5.646, 10.722, 6.244], [9.155, 11.373, 5.064], [6.948, 2.252, 9.316], [7.496, 4.031, 5.683], [2.332, 10.049, 11.934], [10.049, 13.434, 3.993], [7.851, 0.917, 3.791], [11.821, 5.118, 6.327], [2.051, 3.57, 11.314], [0.087, 10.875, 11.138], [12.941, 5.45, 3.318], [1.004, 1.086, 6.498], [7.189, 10.709, 13.04], [8.773, 3.217, 3.623], [4.537, 3.536, 11.376], [0.468, 7.676, 3.194]], "S": [[4.945, 5.748, 11.178], [5.458, 4.186, 4.702], [1.09, 10.051, 7.819], [3.809, 1.317, 8.799], [9.72, 0.525, 12.275], [2.043, 8.127, 10.718], [10.935, 5.764, 4.34], [9.984, 5.619, 7.572], [7.97, 4.255, 9.574]], "Te": [[8.178, 9.617, 9.142], [5.663, 7.074, 7.595], [11.901, 12.674, 7.217], [5.448, 6.379, 13.453], [4.103, 13.171, 12.321], [8.501, 3.913, 13.463], [1.628, 4.604, 7.713], [2.814, 12.27, 2.214], [3.228, 10.045, 3.941], [13.091, 7.346, 6.871], [6.76, 11.371, 3.953], [5.57, 2.039, 1.307], [6.298, 9.126, 11.113], [9.528, 7.703, 0.005], [3.688, 11.248, 9.946], [0.078, 13.139, 12.455], [13.548, 12.19, 2.068], [12.877, 1.922, 4.747], [4.654, 9.054, 1.727], [2.361, 5.902, 2.534], [7.273, 11.936, 7.92], [10.348, 11.565, 1.169], [11.633, 4.154, 10.813], [13.41, 8.637, 0.807], [10.535, 9.628, 3.528], [10.849, 8.905, 6.555], [6.794, 13.016, 11.756], [4.026, 0.535, 4.244], [10.66, 12.63, 9.692], [2.689, 2.902, 5.609], [7.423, 7.314, 5.394], [12.868, 2.676, 0.703], [1.993, 2.778, 0.231], [8.179, 8.28, 2.384], [13.036, 11.136, 4.565], [3.573, 7.162, 5.767], [3.49, 12.353, 6.304], [7.08, 1.575, 6.724], [11.902, 6.905, 11.222]]}}, "run_times": ["a learned potential's quench at 0.5 K/ps in LAMMPS, 4 melts to a run, 4 runs (399 to 401 atoms): 6,819 to 6,935 s each on 4 vCPUs (AMD EPYC).", "a learned potential's quench of 6 small cells in LAMMPS (80 atoms): 218 s on 4 vCPUs (AMD EPYC).", "r²SCAN-D3 relaxation, 6 runs (79 to 80 atoms): 253 to 801 s each on 16 vCPUs (Intel Xeon).", "r²SCAN-D3 single point, 6 runs (79 to 80 atoms): 22 to 59 s each on 16 vCPUs (Intel Xeon).", "HSE06 single point, 6 runs (79 to 80 atoms): 197 to 455 s each on 16 vCPUs (AMD EPYC, Intel Xeon)."]}